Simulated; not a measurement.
{"property": "how strain changes a point defect's energies", "host": "monoclinic ZrO2", "formula": "ZrO2", "defect": "Ni on a site of Zr", "symbol": "Ni_Zr", "method": "Plane-wave PAW DFT, in a supercell of 144 sites with one k-point away from Γ, Gaussian smearing of 0.01 eV and no symmetry, at 0 K and without vibrations, dispersion or spin–orbit coupling. Each charge starts from its own lowest site, structure and spin, which a search of many sites, rebonded shapes and random moves had found in r²SCAN and HSE06, without strain. HSE06 relaxed the atoms to 0.005 eV/Å without strain, and to 0.01 at each strain of the series. DD-r²SCAN and r²SCAN each moved the atoms again, without strain. Each method has its own lattice and elastic constants, and its cutoff's middle is 510 eV in HSE06, 570 eV in DD-r²SCAN and 570 eV in r²SCAN. DD-r²SCAN is a dielectric-dependent global hybrid on r²SCAN, whose 20.6% of exact exchange is the inverse of r²SCAN's optical permittivity. Each relaxed cell was searched for lower electronic states, with an open shell's net spin held. A strained one starts from the unstrained structure and magnetic order, so another form may come lower under strain. Dipoles come from the stress less the perfect supercell's, averaged over the defect's own symmetry. Charged formation energies have Kumagai and Oba's correction, with r²SCAN's static permittivity and its slope in the strain. Their dipoles take the band edge's own slope, in place of the program's estimated offset.", "known_error": "Against measurements, and as a share of their mean size, HSE06 missed the volumes of 12 dopants in Si, Ge, GaAs and diamond by 20% on average, the pressure shifts of 16 levels in Si, Ge, GaAs and InP by 19%, and the traceless dipoles of 6 defects in Si and diamond by 26%, with every clear sign right. Most of those levels' shifts are largely the band's own. No other host was checked, and so no oxide or nitride.", "definitions": "Strain and stress are positive in tension. The conventional cell's a lies along x and its b in the plane of x and y, and tensors are listed as xx, yy, zz, yz, xz and xy. The elastic dipole is minus the formation energy's slope in the strain, with the atoms' chemical potentials fixed. The relaxation volume is that energy's slope in the pressure, where 1 Å³ is 6.24 meV/GPa. It's the crystal's change of volume at a fixed number of sites. An atom's listed neighbours are only its nearest, and may leave out bonds that are over about a tenth longer. A charged defect's values depend on where its electrons go, and have the Fermi level tied to the valence band's top unless they name the conduction band. Where a strain splits either edge, dipoles and slopes take its mean, while the series takes the highest valence state and the lowest conduction one. Under biaxial strain the crystal is a film on the named plane with a free face, and under uniaxial stress a bar along the named direction with free sides, both by linear elasticity. The values hold only for the printed form and its copies under the host's symmetry. Any form on an unlike site or along an unlike bond wasn't strained, though it can lie close in energy and have slopes of the other sign.", "notes": ["By the search it can also take the charge -3, 0, +1 and +2, at which it wasn't strained.", "All the methods share a supercell and k-point that needn't have the host's symmetry. Where an unpaired electron has nearly equal orbitals to choose from, that can pick one or turn the dipole."], "host_crystal": {"space_group": "P2_1/c", "a_b_c_Å": {"HSE06": [5.15, 5.197, 5.323], "DD-r²SCAN": [5.135, 5.199, 5.305], "r²SCAN": [5.153, 5.225, 5.33]}, "β_in_HSE06_degrees": 99.6, "volume_per_atom_Å3": {"HSE06": 11.71, "DD-r²SCAN": 11.65, "r²SCAN": 11.8}, "bulk_modulus_GPa": {"HSE06": 203, "DD-r²SCAN": 185, "r²SCAN": 176}, "elastic_constants_in_HSE06_GPa": {"C11": 344, "C12": 177, "C13": 107, "C15": 45, "C22": 393, "C23": 170, "C25": -6, "C33": 293, "C35": 1, "C44": 87, "C46": -10, "C55": 92, "C66": 130}, "band_gap_eV": {"HSE06": 5.3, "DD-r²SCAN": 6.02, "r²SCAN": 4.15}, "gap_under_pressure_meV_per_GPa": {"HSE06": -3.6, "DD-r²SCAN": 1.9, "r²SCAN": 0.8}, "dipole_to_add_per_unit_charge_for_the_conduction_band_in_HSE06_eV": [0.1, 3.7, -3.5, 0.0, -2.1, 0.0]}, "states": [{"charge": -1, "net_spin_μB": 1, "structure_in_HSE06": {"point_group_within_0.04_Å": "1", "in_words": "One Ni has 2 O at 1.85 to 1.86 Å and 4 O at 2.01 to 2.17 Å, and lies 0.34 Å from a site of Zr, which in the perfect crystal has 7 neighbours at a mean 2.15 Å. The host's other largest moves are O by 0.32 Å. The largest moments, in μB, are 1.00 on Ni.", "nearest_atoms_Å": ["Ni 0.00 0.00 0.00", "O -0.66 -0.75 -1.55", "O -1.58 0.98 -0.04", "O 1.55 -1.13 -0.59", "O 1.22 1.49 -0.98", "O 0.76 1.21 1.61", "O -1.04 -1.60 1.03", "O 1.39 -1.35 2.14"]}, "Bader_charges_and_volumes_in_HSE06": "Ni +1.54 e and 8.2 Å³; the perfect host's O -1.36 e and 12.7 Å³; the perfect host's Zr +2.73 e and 9.8 Å³", "elastic_dipole_eV": {"HSE06": [-1.5, -7.7, -3.8, -2.9, 0.3, -2.0], "DD-r²SCAN": [-0.6, -8.7, -2.0, -2.9, 0.0, -2.2], "r²SCAN": [-0.8, -8.4, -1.9, -2.5, 0.2, -2.0]}, "relaxation_volume_Å3": {"HSE06": -2.7, "DD-r²SCAN": -1.2, "r²SCAN": -1.5}, "relaxation_volume_with_the_Fermi_level_at_the_conduction_band_Å3": {"HSE06": -2.2, "DD-r²SCAN": -1.5, "r²SCAN": -1.6}, "slopes_of_the_formation_energy": {"meV_per_%_of_biaxial_strain": {"(0 0 1)": {"HSE06": 57, "DD-r²SCAN": 73, "r²SCAN": 73}}, "meV_per_%_of_strain_under_uniaxial_stress": {"[1 0 0]": {"HSE06": -20, "DD-r²SCAN": -33, "r²SCAN": -28}}}}, {"charge": -2, "net_spin_μB": 2, "structure_in_HSE06": {"point_group_within_0.04_Å": "1", "in_words": "One Ni has 6 O at 1.98 to 2.28 Å, and lies 0.24 Å from a site of Zr, which in the perfect crystal has 7 neighbours at a mean 2.15 Å. The largest moments, in μB, are 1.74 on Ni.", "nearest_atoms_Å": ["Ni 0.00 0.00 0.00", "O -1.67 1.05 -0.14", "O -0.67 -0.78 -1.76", "O -1.04 -1.57 0.93", "O 1.23 1.49 -1.04", "O 0.80 1.37 1.65", "O 1.73 -1.23 -0.82"]}, "Bader_charges_and_volumes_in_HSE06": "Ni +1.38 e and 9.4 Å³", "elastic_dipole_eV": {"HSE06": [6.3, -3.1, -2.9, 0.1, 0.9, -1.9], "DD-r²SCAN": [7.3, -4.2, -0.1, 0.1, 0.4, -1.9], "r²SCAN": [6.5, -4.6, -0.4, 0.2, 0.6, -2.0]}, "relaxation_volume_Å3": {"HSE06": 0.5, "DD-r²SCAN": 2.6, "r²SCAN": 2.1}, "relaxation_volume_with_the_Fermi_level_at_the_conduction_band_Å3": {"HSE06": 1.6, "DD-r²SCAN": 2.0, "r²SCAN": 1.9}, "slopes_of_the_formation_energy": {"meV_per_%_of_biaxial_strain": {"(0 0 1)": {"HSE06": -55, "DD-r²SCAN": -30, "r²SCAN": -21}}, "meV_per_%_of_strain_under_uniaxial_stress": {"[1 0 0]": {"HSE06": -75, "DD-r²SCAN": -90, "r²SCAN": -82}}}}], "levels": [{"transition": "(-1/-2)", "above_the_valence_band_eV": {"HSE06": 1.42, "DD-r²SCAN": 1.61, "r²SCAN": 1.18}, "growth_of_its_distance_from_the_valence_band_meV_per_GPa": {"HSE06": 20, "DD-r²SCAN": 24, "r²SCAN": 22}, "growth_of_its_distance_from_the_conduction_band_meV_per_GPa": {"HSE06": -23, "DD-r²SCAN": -22, "r²SCAN": -22}}], "agreement_of_the_methods": "Each of the defect's volumes and slopes has 3 methods. Of the 10 that aren't close to zero, they agree on every sign, and their range is a median 26% of the largest size. They agree on the order of the charges' volumes.", "series_in_HSE06": {"hydrostatic_pressure": {"volume_change_%": [-1.5, 0.0, 1.5], "pressure_GPa": [2.91, 0.0, -3.05], "band_gap_eV": [5.294, 5.296, 5.311], "charge_-1": {"change_in_formation_energy_meV": [-41, 0, 57], "mean_distance_from_Ni_to_its_3_nearest_O_Å": [1.9, 1.908, 1.913]}, "charge_-2": {"change_in_formation_energy_meV": [30, 0, 2], "mean_distance_from_Ni_to_its_4_nearest_O_Å": [2.067, 2.079, 2.092]}, "(-1/-2)_above_the_valence_band_eV": [1.492, 1.422, 1.367]}, "biaxial_strain_on_(0 0 1)": {"strain_%": [-2.0, -1.0, 0.0, 1.0, 2.0], "stress_GPa": [-8.19, -4.09, 0.0, 3.97, 7.74], "volume_change_per_unit_strain": 1.05, "band_gap_eV": [5.553, 5.396, 5.296, 5.226, 5.17], "rise_of_the_valence_top_beyond_its_mean_slope_meV": [-42, -12, 0, -10, -36], "charge_-1": {"change_in_formation_energy_meV": [-146, -61, 0, 50, 81], "mean_distance_from_Ni_to_its_3_nearest_O_Å": [1.897, 1.893, 1.908, 1.92, 1.931]}, "charge_-2": {"change_in_formation_energy_meV": [158, 70, 0, -48, -86], "mean_distance_from_Ni_to_its_4_nearest_O_Å": [2.053, 2.065, 2.079, 2.095, 2.112]}, "(-1/-2)_above_the_valence_band_eV": [1.726, 1.552, 1.422, 1.324, 1.255]}, "uniaxial_stress_along_[1 0 0]": {"strain_%": [-1.0, 0.0, 1.0], "stress_GPa": [-2.3, 0.0, 2.43], "volume_change_per_unit_strain": 0.47, "band_gap_eV": [5.296, 5.296, 5.285], "charge_-1": {"change_in_formation_energy_meV": [20, 0, -18], "mean_distance_from_Ni_to_its_3_nearest_O_Å": [1.895, 1.908, 1.916]}, "charge_-2": {"change_in_formation_energy_meV": [77, 0, -74], "mean_distance_from_Ni_to_its_4_nearest_O_Å": [2.075, 2.079, 2.083]}, "(-1/-2)_above_the_valence_band_eV": [1.479, 1.422, 1.366]}}, "run_times": ["HSE06 relaxation and search for lower states of the perfect supercell, in the DFT code (144 atoms): 37 s on one H200.", "HSE06 relaxation and search for lower states, in the DFT code, 2 runs (144 atoms): 1,245 to 2,256 s each on 16 vCPUs (AMD EPYC, AMD EPYC 9755).", "HSE06 relaxations and searches for lower states under strain of the perfect supercell, in the DFT code, 2 runs (144 atoms): 54 to 107 s each on one H100.", "HSE06 relaxations and searches for lower states under strain of the perfect supercell, in the DFT code (144 atoms): 51 s on one H200.", "HSE06 relaxations and searches for lower states under strain, in the DFT code, 2 runs (144 atoms): 12,502 to 16,660 s each on 16 vCPUs (Intel Xeon).", "DD-r²SCAN relaxation and search for lower states of the perfect supercell, in the DFT code (144 atoms): 49 s on one H200.", "DD-r²SCAN relaxation and search for lower states, in the DFT code, 2 runs (144 atoms): 54 to 76 s each on one H100.", "r²SCAN relaxation and search for lower states of the perfect supercell, in the DFT code (144 atoms): 147 s on 8 vCPUs (AMD EPYC).", "r²SCAN relaxation and search for lower states, in the DFT code, 2 runs (144 atoms): 325 to 825 s each on 8 vCPUs (AMD EPYC, Intel Xeon)."]}